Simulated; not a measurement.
{"formula": "RaGaAlO4", "space_group": "P321", "property": "effective masses", "method": {"name": "r²SCAN without spin–orbit coupling or phonons, as the bare bands' conductivity masses, averaged over each edge's carriers at 300 K", "program": "The DFT code and BoltzTraP2 26.3.1"}, "notes": ["A carrier's mass is the harmonic mean over directions.", "The distance to the next band is the least at one k-point, among the states within 0.1 eV of the edge.", "The remaining notes are on the crystal's structure and ground state.", "Nearly all the compounds of Ra from which the hull is built are copies of like elements' compounds, so a missing competing phase is likelier than usual.", "The gap in r²SCAN is typically 20 to 30% too narrow, by our tests."], "caution": "Some of these results are doubtful; see the notes after them.", "values": {"electron_mass_mₑ": 0.39, "electron_masses_by_direction_mₑ": {"in the ab plane": 0.37, "along c": 0.44}, "electron_density_of_states_mass_mₑ": 0.38, "effective_density_of_conduction_states_at_300_K_per_cm3": 5.9e+18, "conduction_bottom_at": "Γ", "distance_to_the_next_conduction_band_eV": 1.82, "hole_mass_mₑ": 7.9, "hole_masses_by_direction_mₑ": {"in the ab plane": 22, "along c": 3.4}, "hole_density_of_states_mass_mₑ": 18, "effective_density_of_valence_states_at_300_K_per_cm3": 1.9e+21, "valence_top_at": "M", "distance_to_the_next_valence_band_eV": 0.0}, "structure": {"cell": {"a": 5.321, "c": 9.117}, "sites": [["Ra", "2c", 0, 0, 0.2468], ["Ga", "2d", "1/3", "2/3", 0.4461], ["Al", "2d", "1/3", "2/3", 0.0531], ["O", "2d", "1/3", "2/3", 0.2452], ["O", "3e", 0.3683, 0, 0], ["O", "3f", 0.6632, 0, 0.5]], "relaxed_in": "r²SCAN", "starting_structure": "a guess, made by putting other elements into another crystal's structure, with its cell estimated from like compounds, by learned potentials and a fit to DFT's volumes"}, "ground_state": {"method": "r²SCAN", "program": "dft", "energy_above_hull_meV_per_atom": 6, "magnetic_order": "none"}, "notes_on_the_results": {"notes": ["The remaining notes are on the crystal's structure and ground state.", "The crystal's relaxation began in space group C2 with 14 atoms in the primitive cell, and ended within 0.03 Å of the higher symmetry of space group P321."], "on_the_method": {"known_error": "We have no test on bands as narrow as its holes', whose masses depend strongly on the functional, and whose real carriers often hop as small polarons, while in our tests the electrons' masses of 12 semiconductors were 8% off HSE06's."}}, "run_times": {"this_property": ["r²SCAN single point with band energies, 5 runs (14 atoms, 50 k-points): from 13 s (bands at 171 k-points) to 61 s (bands at 320 k-points) on 16 vCPUs, summing to 2.9 min.", "r²SCAN single point with band energies, 2 runs (14 atoms, 50 k-points): 29 s (bands at 6 k-points) and 31 s (bands at 1 k-point) on 4 vCPUs (Intel Xeon).", "BoltzTraP2, band interpolation and Boltzmann transport (14 atoms, 7 bands, 518 irreducible k-points): 39 s on 4 vCPUs (AMD EPYC).", "Together these used 52 vCPU-minutes."]}}